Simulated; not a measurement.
{"material": "I-43d Th₃P₄(110) on F-43m InP(110)", "family": "junctions of semiconductors and insulators", "design": {"substrate": "InP", "film": "Th3P4", "fit": 1}, "method": "One abrupt interface between two stoichiometric slabs in vacuum, at 0 K, with the film strained to the substrate. Indices are on the axes of each space group's standard setting. Each crystal was relaxed beforehand in r²SCAN+rVV10 in VASP. The learned potential PET-MAD ranked its faces and endings, and with D3 chose the arrangement, and but for magnetic metals and some other magnets set the film's thinning and inner displacements and each slab's far face, which DFT holds as they are. r²SCAN+rVV10 in our DFT code (PAW, 480 eV, dipole correction) relaxed up to 6 Å on each side of the interface, and the same atoms of each slab alone, for up to three pairs of endings. The values are those of the pair with the highest work of separation less the cost of its two cuts, which is the potential's less what the bare slabs gain in DFT. Band edges are those of the unstrained bulk crystals in HSE06, plus any spin–orbit shift from r²SCAN in VASP, lined up by the atoms' potentials in each slab's middle, and followed to the interface along any field there.", "check_against_measurements": {"summary": "The valence offsets were compared with published measurements on 103 pairs, whatever face was measured, and the conduction offsets on 40, many of them derived from measured gaps. They were 0.91 and 0.93 eV off (root mean square). Half of the valence offsets were within 0.38 eV, but 19 missed by over 1 eV, and the worst by 3.9 eV. Sorted afterwards, those with a face that is said to be made neutral by a partly filled plane, or with a warning of a field, did no better than predicting no change, and those with a gap of over 6 eV were about 1.2 eV off. The work and the dipole are unchecked. About a fifth of the library was added after this comparison: most of its magnets, ordered alloys and semimetals, every crystal of over 24 atoms, and those with Pr, Nd or a noble gas.", "properties": {"valence offset": {"bar": "missed, with a mean error in a change of 0.92 eV, against a bar of 0.35 and 1.76 for predicting no change", "least_change_taken_as_resolved": "0.95 eV"}, "conduction offset": {"bar": "missed, with a mean error in a change of 0.70 eV, against a bar of 0.35 and 1.42 for predicting no change", "least_change_taken_as_resolved": "0.95 eV"}}}, "known_limit": "Our DFT code often warns that a k-mesh, which is shifted off Γ, lacks the crystal's symmetry. For 107 bulk crystals with that warning, the HSE06 gaps were within 0.1 eV of VASP's. Its effect on the slabs is untested.", "warnings": ["Nothing tests how far the two crystals would react in time, or whether this interface could be grown. Other faces, endings or oxygen contents can give very different values."], "caution": "Some of these results are doubtful; see the notes after them.", "substrate": {"formula": "InP", "space_group": "F-43m", "lattice_lengths_A": [5.886, 5.886, 5.886], "face": "(110)", "cells_in_the_ending": 1, "outer_planes_before_relaxing": "InP, InP at 2.1 Å", "on_the_relaxed_bare_face": "each element's outermost atom lies at a depth of 0.0 Å for P and 0.7 Å for In", "hse06_gap_eV": 1.38, "r2scan_rvv10_gap_without_spin_orbit_coupling_eV": 1.06, "spin_orbit_coupling_included": true, "bare_ionisation_energy_eV": 5.62, "bare_electron_affinity_eV": 4.23}, "film": {"formula": "Th3P4", "space_group": "I-43d", "lattice_lengths_A": [8.649, 8.649, 8.649], "face": "(110)", "cells_in_the_ending": 1, "outer_planes_before_relaxing": "P, ThP at 0.9 Å, Th at 1.5 Å, ThP at 2.2 Å (the cut goes through a plane of P₂, and leaves it partly filled, with P)", "on_the_relaxed_bare_face": "each element's outermost atom lies at a depth of 0.0 Å for P and 0.9 Å for Th", "note": "The lattice lengths are the unstrained crystal's, and the bare levels the strained film's.", "hse06_gap_eV": 0.55, "r2scan_rvv10_gap_without_spin_orbit_coupling_eV": 0.49, "spin_orbit_coupling_included": true, "bare_ionisation_energy_eV": 4.9, "bare_electron_affinity_eV": 4.36}, "fit": "1 cell of Th₃P₄(110) on 2 of InP(110), with [1-1-1] along [1-1-2], in 49.0 Å² and 100 atoms; the film is strained by −3.8% and −3.8% in the plane and +3.9% along its normal", "values": {"valence_offset_eV": 0.33, "conduction_offset_eV": -0.51, "work_of_separation_J_per_m2": 1.38, "shortest_distance_across_A": 2.15, "interface_dipole_eV": -0.38, "alignment": "straddling (type I), with the lower conduction edge in Th₃P₄ and the higher valence edge in Th₃P₄"}, "standard_errors": {}, "definitions": {"valence_offset_eV": "The film's valence edge less the substrate's.", "conduction_offset_eV": "The film's conduction edge less the substrate's.", "work_of_separation_J_per_m2": "The energy to part the interface into two relaxed slabs, with the film still strained.", "shortest_distance_across_A": "The shortest distance between an atom of the substrate and one of the film.", "interface_dipole_eV": "How far joining raises the film's levels against the substrate's, from where a common vacuum level puts them."}, "search": ["the learned potential PET-MAD, with D3's dispersion, relaxed 32 placings, and has a work of separation of 1.36 J/m² for this one", "InP ends, before relaxing and in one cell of its face, in InP, InP at 2.1 Å", "Th₃P₄ ends, before relaxing and in one cell of its face, in P, ThP at 0.9 Å, Th at 1.5 Å, ThP at 2.2 Å (the cut goes through a plane of P₂, and leaves it partly filled, with P)"], "other_endings": [], "bonding": "shortest distance across 2.15 Å (P–P, the film's atom first); contacts within 1.17 times their covalent radii and 0.7 Å of both atoms' shortest: P–P 2.0 per nm² at 2.15 Å, P–In 2.0 per nm² at 2.67 Å, Th–P 4.1 per nm² at 2.88–3.17 Å, Th–In 4.1 per nm² at 3.18–3.68 Å", "structure": {"cell_A": [[4.162, 5.886, 0.0], [-4.162, 5.886, 0.0], [0.0, 0.0, 61.44]], "symbols": "In P In P In P In P In P In P In P In P In P In P In P In P In P In P In P In P In P In P In P In P In P In P P Th P Th P Th P P Th P Th P Th P P Th P Th P Th P P Th P Th P Th P P Th P Th P Th P P Th P Th P Th P P Th P Th P Th P P Th P Th P Th P", "substrate_atoms": 44, "positions_from_the_learned_potential_A": [[-0.0, 11.35, 7.55], [2.08, 4.23, 6.89], [-2.08, 8.82, 9.11], [0.0, 1.47, 9.21], [0.0, 11.75, 11.3], [2.08, 4.38, 11.24], [2.08, 2.94, 13.35], [0.0, 1.47, 13.35], [0.0, 0.0, 15.43], [2.08, 4.41, 15.43], [2.08, 2.94, 17.51], [0.0, 1.47, 17.51], [0.0, 0.0, 19.59], [2.08, 4.41, 19.59], [2.08, 2.94, 21.67], [0.0, 1.47, 21.67], [4.14, 5.88, 23.76], [2.06, 4.4, 23.72], [-2.15, 8.66, 25.67], [-0.09, 1.37, 25.92], [3.99, 5.98, 28.22], [2.08, 4.31, 27.66], [-0.0, 5.47, 7.55], [-2.08, 4.23, 6.89], [2.08, 8.82, 9.11], [0.0, 7.35, 9.21], [0.0, 5.87, 11.3], [-2.08, 4.38, 11.24], [-2.08, 2.94, 13.35], [0.0, 7.36, 13.35], [0.0, 5.89, 15.43], [-2.08, 4.41, 15.43], [-2.08, 2.94, 17.51], [0.0, 7.36, 17.51], [0.0, 5.89, 19.59], [-2.08, 4.41, 19.59], [-2.08, 2.94, 21.67], [0.0, 7.36, 21.67], [0.02, 5.89, 23.72], [-2.07, 4.44, 23.79], [-2.02, 3.05, 25.94], [0.06, 7.45, 25.73], [0.13, 5.89, 27.68], [-1.97, 4.41, 28.15], [3.05, 5.93, 54.55], [0.11, 9.49, 53.64], [-1.33, 4.12, 53.63], [0.91, 5.59, 52.84], [-1.48, 7.32, 52.57], [-0.11, 1.82, 52.47], [3.53, 5.06, 51.4], [1.44, 8.02, 51.38], [-2.04, 4.92, 50.61], [0.62, 4.04, 50.43], [-1.05, 8.55, 49.9], [0.66, 1.21, 49.24], [2.1, 6.34, 49.1], [1.44, 9.12, 48.31], [-0.64, 6.18, 48.27], [0.02, 3.41, 47.45], [2.77, 4.15, 47.32], [-3.09, 5.62, 46.69], [2.77, 7.06, 46.1], [0.04, 7.83, 45.96], [-0.61, 5.09, 45.13], [1.47, 2.15, 45.09], [2.12, 4.88, 44.27], [0.69, 10.01, 44.13], [-1.01, 2.68, 43.53], [0.69, 7.1, 42.9], [-2.06, 6.36, 42.77], [1.44, 3.23, 41.95], [3.52, 6.18, 41.91], [0.02, 9.3, 41.1], [-1.4, 4.15, 40.96], [1.07, 5.62, 40.33], [-1.39, 7.06, 39.74], [0.04, 1.94, 39.6], [3.56, 5.09, 38.77], [1.47, 8.03, 38.74], [-2.05, 4.88, 37.91], [0.69, 4.12, 37.77], [-1.01, 8.56, 37.17], [0.69, 1.21, 36.55], [2.1, 6.36, 36.41], [1.44, 9.12, 35.6], [-0.64, 6.18, 35.55], [0.02, 3.4, 34.73], [2.75, 4.17, 34.64], [-3.12, 5.62, 34.02], [2.76, 7.08, 33.28], [0.04, 7.85, 33.26], [-0.58, 5.02, 32.46], [1.4, 2.13, 32.4], [2.11, 4.83, 31.49], [0.69, 10.06, 31.52], [-1.11, 2.67, 30.67], [0.78, 7.03, 30.0], [-1.92, 6.35, 30.3], [1.49, 3.07, 29.32]], "relaxed_positions_A": [[-0.0, 11.35, 7.55], [2.08, 4.23, 6.89], [-2.08, 8.82, 9.11], [0.0, 1.47, 9.21], [0.0, 11.75, 11.3], [2.08, 4.38, 11.24], [2.08, 2.94, 13.35], [0.0, 1.47, 13.35], [0.0, 0.0, 15.43], [2.08, 4.41, 15.43], [2.08, 2.94, 17.51], [0.0, 1.47, 17.51], [0.0, 0.0, 19.59], [2.08, 4.41, 19.59], [2.08, 2.94, 21.67], [0.0, 1.47, 21.67], [4.14, 5.88, 23.79], [2.07, 4.39, 23.73], [-2.17, 8.64, 25.67], [-0.09, 1.34, 25.96], [3.95, 5.93, 28.29], [2.09, 4.26, 27.67], [-0.0, 5.47, 7.55], [-2.08, 4.23, 6.89], [2.08, 8.82, 9.11], [0.0, 7.35, 9.21], [0.0, 5.87, 11.3], [-2.08, 4.38, 11.24], [-2.08, 2.94, 13.35], [0.0, 7.36, 13.35], [0.0, 5.89, 15.43], [-2.08, 4.41, 15.43], [-2.08, 2.94, 17.51], [0.0, 7.36, 17.51], [0.0, 5.89, 19.59], [-2.08, 4.41, 19.59], [-2.08, 2.94, 21.67], [0.0, 7.36, 21.67], [0.02, 5.88, 23.72], [-2.07, 4.44, 23.79], [-2.01, 3.05, 25.94], [0.06, 7.45, 25.73], [0.17, 5.88, 27.67], [-1.94, 4.43, 28.15], [3.05, 5.96, 54.56], [0.11, 9.51, 53.64], [-1.33, 4.15, 53.64], [0.91, 5.62, 52.84], [-1.48, 7.34, 52.57], [-0.1, 1.85, 52.47], [3.53, 5.09, 51.41], [1.44, 8.04, 51.38], [-2.04, 4.95, 50.61], [0.62, 4.07, 50.44], [-1.05, 8.57, 49.9], [0.66, 1.24, 49.24], [2.1, 6.37, 49.1], [1.44, 9.15, 48.31], [-0.64, 6.2, 48.27], [0.02, 3.44, 47.46], [2.77, 4.18, 47.32], [-3.09, 5.65, 46.69], [2.77, 7.08, 46.1], [0.04, 7.85, 45.96], [-0.61, 5.11, 45.13], [1.48, 2.17, 45.09], [2.12, 4.91, 44.27], [0.69, 10.03, 44.13], [-1.01, 2.7, 43.53], [0.69, 7.12, 42.9], [-2.06, 6.38, 42.77], [1.44, 3.26, 41.96], [3.52, 6.2, 41.91], [0.02, 9.32, 41.1], [-1.39, 4.18, 40.97], [1.07, 5.65, 40.33], [-1.39, 7.08, 39.74], [0.04, 1.97, 39.6], [3.56, 5.11, 38.77], [1.48, 8.06, 38.74], [-2.04, 4.91, 37.91], [0.69, 4.15, 37.77], [-1.01, 8.59, 37.18], [0.69, 1.23, 36.55], [2.11, 6.38, 36.41], [1.44, 9.15, 35.6], [-0.64, 6.2, 35.55], [0.02, 3.45, 34.74], [2.76, 4.18, 34.61], [-3.1, 5.67, 34.02], [2.77, 7.14, 33.31], [0.04, 7.88, 33.26], [-0.61, 5.07, 32.47], [1.4, 2.17, 32.38], [2.11, 4.86, 31.57], [0.7, 10.1, 31.53], [-1.11, 2.69, 30.67], [0.8, 7.02, 30.0], [-1.93, 6.37, 30.28], [1.47, 3.13, 29.4]], "largest_force_eV_per_A": 0.025}, "notes_on_the_results": {"warnings": ["Th₃P₄'s bare levels, and so the dipole, are those of its partly filled plane, and may be far from a real surface's. So may the line-up, where the crystals hardly bond."]}, "run_times": ["structure search with the learned potential PET-MAD and D3 (100 atoms): 139 s on 16 vCPUs (AMD EPYC).", "r²SCAN+rVV10 potentials and edges of a bulk crystal in our DFT code, 2 runs (2 to 14 atoms): 12 to 13 s each on 16 vCPUs (AMD EPYC, Intel Xeon).", "HSE06 band edges of a bulk crystal in our DFT code, 2 runs (2 to 14 atoms): 19 to 38 s each on 16 vCPUs (AMD EPYC, Intel Xeon).", "r²SCAN+rVV10 relaxation of a slab in our DFT code, 3 runs (44 to 100 atoms): 58 to 614 s each on 16 vCPUs (AMD EPYC).", "r²SCAN+rVV10 single point of a slab in our DFT code, 3 runs (44 to 100 atoms): 24 to 199 s each on 16 vCPUs (AMD EPYC)."]}